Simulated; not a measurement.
{"formula": "Cs3In2P3", "space_group": "P2_1/m", "property": "orbital make-up of the electronic states", "method": {"name": "r²SCAN+rVV10, with Löwdin's projections of the states", "program": "our DFT code", "known_error": "In our tests on 61 crystals, our DFT code and VASP agreed within 0.05 eV on a centre and 1 point on a share nine times in ten, but another choice of orbitals often changes a share by 10 to 60% of itself, and typically moves a centre by 0.1 eV, or by 0.3 for an early metal's d and 0.7 for a metal's p."}, "notes": ["Our DFT code projects the states on free atoms' orbitals, made orthogonal by Löwdin's method, and our own script averages over energy, so counts and shares are approximate.", "A shell's centre is the mean energy of the middle 80% of its filled states, over all its element's atoms, and its marks are the means around their 10% and 90% points. Its count includes its share of the bonds, so a formally empty shell has one too.", "Energies are from the valence-band top, and states are counted down to −17 eV. A shell may have gaps between its marks, so its centre is a mean and needn't be a level. Weight in a distant band can pull a mark far out, and the centre too.", "The shares of the highest filled and the lowest empty state are means over any states that are degenerate with them. Those within 0.3 eV can differ, since a flatter band nearby can outweigh that state.", "The rest of the states lies in shells that aren't named, such as most elements' outer s, or in no orbital, as between the atoms. Most metals' empty p shells aren't projected on, so their neighbours' counts and shares take in part of that weight.", "The empty d shell of Cs isn't projected on, so the other atoms' shares take in part of that weight.", "These states are calculated without spin–orbit coupling, which would split Cs 5p and In 5p.", "The remaining notes are on the crystal's structure and ground state.", "The gap in r²SCAN+rVV10 is typically 20 to 30% too narrow, by our tests."], "values": {"filled_shells": {"Cs 5p": {"electrons_per_atom": 5.9, "centre_eV": -9.18, "lower_mark_eV": -9.9, "upper_mark_eV": -8.5}, "In 5s": {"electrons_per_atom": 1.0, "centre_eV": -5.7, "lower_mark_eV": -10.7, "upper_mark_eV": -3.3}, "In 5p": {"electrons_per_atom": 1.8, "centre_eV": null, "lower_mark_eV": null, "upper_mark_eV": -1.2}, "P 3p": {"electrons_per_atom": 4.2, "centre_eV": -1.43, "lower_mark_eV": -4.5, "upper_mark_eV": -0.2}}, "shares_within_0.3_eV_of_the_valence_band_top_percent": {"P 3p": 91, "In 5p": 1, "the rest": 8}, "shares_within_0.3_eV_of_the_conduction_band_bottom_percent": {"In 5s": 39, "P 3p": 29, "In 5p": 13, "the rest": 19}, "shares_of_the_highest_filled_state_percent": {"P 3p": 93, "the rest": 7}, "shares_of_the_lowest_empty_state_percent": {"In 5s": 38, "P 3p": 27, "In 5p": 13, "the rest": 22}}, "structure": {"cell": {"a": 7.987, "b": 6.364, "c": 11.021, "beta": 109.7}, "sites": [["Cs", "2e", 0.0294, 0.25, 0.146], ["Cs", "2e", 0.3514, 0.25, 0.9325], ["Cs", "2e", 0.9473, 0.25, 0.5844], ["In", "4f", 0.4841, -0.0005, 0.3415], ["P", "2e", 0.3173, 0.25, 0.465], ["P", "2e", 0.6692, 0.25, 0.2575], ["P", "2e", 0.7308, 0.25, 0.8213]], "relaxed_in": "r²SCAN+rVV10", "starting_structure": "a guess, made by putting other elements into another crystal's structure, and relaxing or resizing it with learned potentials"}, "ground_state": {"method": "r²SCAN+rVV10", "program": "our DFT code", "energy_above_hull_meV_per_atom": 0, "magnetic_order": "none"}, "notes_on_the_results": {"notes": ["Part of In 5p lies far down, among the s bands, which pull its lower mark down to −10.1 eV, and can pull its centre too, which comes out at −4.59 eV, so neither is given as a value.", "The highest energy at which Cs 5p holds most of the states is −8.35 eV, with no empty range between that and the next filled states."]}, "run_times": {"this_property": ["Our DFT code, r²SCAN+rVV10 single point with density of states (16 atoms, 48 k-points, 432-point k-mesh for the density of states): 76 s on 16 vCPUs (Intel Xeon)."]}}